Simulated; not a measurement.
{"formula": "LiInTe2", "space_group": "Pna2_1", "property": "orbital make-up of the electronic states", "method": {"name": "r²SCAN+rVV10, with Löwdin's projections of the states", "program": "our DFT code", "known_error": "In our tests on 61 crystals, our DFT code and VASP agreed within 0.05 eV on a centre and 1 point on a share nine times in ten, but another choice of orbitals often changes a share by 10 to 60% of itself, and typically moves a centre by 0.1 eV, or by 0.3 for an early metal's d and 0.7 for a metal's p."}, "notes": ["Our DFT code projects the states on free atoms' orbitals, made orthogonal by Löwdin's method, and our own script averages over energy, so counts and shares are approximate.", "A shell's centre is the mean energy of the middle 80% of its filled states, over all its element's atoms, and its marks are the means around their 10% and 90% points. Its count includes its share of the bonds, so a formally empty shell has one too.", "Energies are from the valence-band top, and states are counted down to −17 eV. A shell may have gaps between its marks, so its centre is a mean and needn't be a level. Weight in a distant band can pull a mark far out, and the centre too.", "The shares of the highest filled and the lowest empty state are means over any states that are degenerate with them. Those within 0.3 eV can differ, since a flatter band nearby can outweigh that state.", "The rest of the states lies in shells that aren't named, such as most elements' outer s, or in no orbital, as between the atoms. Most metals' empty p shells aren't projected on, so their neighbours' counts and shares take in part of that weight.", "These states are calculated without spin–orbit coupling, which would split In 5p and Te 5p.", "The remaining notes are on the crystal's structure and ground state.", "The gap in r²SCAN+rVV10 is typically 20 to 30% too narrow, by our tests.", "With spin–orbit coupling a gap in r²SCAN+rVV10 is usually too narrow, so it needn't be nearer the real one than the gap without."], "values": {"filled_shells": {"In 5s": {"electrons_per_atom": 1.1, "centre_eV": -5.61, "lower_mark_eV": -10.7, "upper_mark_eV": -4.0}, "In 5p": {"electrons_per_atom": 1.7, "centre_eV": null, "lower_mark_eV": null, "upper_mark_eV": -1.2}, "Te 5s": {"electrons_per_atom": 1.7, "centre_eV": -10.31, "lower_mark_eV": -10.9, "upper_mark_eV": -8.0}, "Te 5p": {"electrons_per_atom": 4.6, "centre_eV": -1.61, "lower_mark_eV": -3.9, "upper_mark_eV": -0.5}}, "shares_within_0.3_eV_of_the_valence_band_top_percent": {"Te 5p": 96, "In 5p": 2, "the rest": 2}, "shares_within_0.3_eV_of_the_conduction_band_bottom_percent": {"Te 5p": 40, "In 5s": 34, "In 5p": 11, "Te 5s": 6, "the rest": 9}, "shares_of_the_highest_filled_state_percent": {"Te 5p": 98, "In 5p": 1, "the rest": 2}, "shares_of_the_lowest_empty_state_percent": {"In 5s": 31, "Te 5p": 31, "Te 5s": 20, "the rest": 19}}, "structure": {"cell": {"a": 7.786, "b": 9.092, "c": 7.408}, "sites": [["Li", "4a", 0.0884, 0.1223, 0], ["In", "4a", 0.0783, 0.6256, 0.0014], ["Te", "4a", 0.0799, 0.6311, 0.3798], ["Te", "4a", 0.084, 0.1213, 0.3714]], "relaxed_in": "r²SCAN+rVV10", "starting_structure": "a guess, made by putting other elements into another crystal's structure, and relaxing or resizing it with learned potentials"}, "ground_state": {"method": "r²SCAN+rVV10", "program": "our DFT code", "energy_above_hull_meV_per_atom": 0, "magnetic_order": "none"}, "notes_on_the_results": {"notes": ["Part of In 5p lies far down, among the s bands, which pull its lower mark down to −10.3 eV, and can pull its centre too, which comes out at −3.93 eV, so neither is given as a value."]}, "run_times": {"this_property": ["Our DFT code, r²SCAN+rVV10 single point with density of states (16 atoms, 48 k-points, 336-point k-mesh for the density of states): 42 s on 16 vCPUs (AMD EPYC)."]}}